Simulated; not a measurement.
{"formula": "CsGd(SO4)2", "space_group": "P-3", "property": "orbital make-up of the electronic states", "method": {"name": "r²SCAN, with Löwdin's projections of the states", "program": "our DFT code", "known_error": "In our tests on 61 crystals, our DFT code and VASP agreed within 0.05 eV on a centre and 1 point on a share nine times in ten, but another choice of orbitals often changes a share by 10 to 60% of itself, and typically moves a centre by 0.1 eV, or by 0.3 for an early metal's d and 0.7 for a metal's p."}, "notes": ["Our DFT code projects the states on free atoms' orbitals, made orthogonal by Löwdin's method, and our own script averages over energy, so counts and shares are approximate.", "A shell's centre is the mean energy of the middle 80% of its filled states, over all its element's atoms, and its marks are the means around their 10% and 90% points. Its count includes its share of the bonds, so a formally empty shell has one too.", "What a shell has below the lowest energy that is counted, as in the 2s bands of N, O and F, is left out, so its count can be short.", "r²SCAN puts Gd's filled 4f states about 3 eV too high, and its empty ones too low.", "Energies are from the valence-band top, and states are counted down to −12 eV, or −17 for Cs 5p. A shell may have gaps between its marks, so its centre is a mean and needn't be a level. Weight in a distant band can pull a mark far out, and the centre too.", "The shares of the highest filled and the lowest empty state are means over any states that are degenerate with them. Those within 0.3 eV can differ, since a flatter band nearby can outweigh that state.", "The rest of the states lies in shells that aren't named, such as most elements' outer s, or in no orbital, as between the atoms. Most metals' empty p shells aren't projected on, so their neighbours' counts and shares take in part of that weight.", "The empty d shell of Cs isn't projected on, so the other atoms' shares take in part of that weight.", "The d shell of Gd is wide enough to take in part of the neighbours' states, so its weight in the filled states can be too high.", "These states are calculated without spin–orbit coupling, which would split Cs 5p and Gd 4f.", "The remaining notes are on the crystal's structure and ground state.", "The gap in r²SCAN is typically 20 to 30% too narrow, by our tests.", "r²SCAN can choose the wrong magnetic order, or give one to a crystal that really has none."], "caution": "The crystal's structure or ground state is in some doubt; see the notes after the results.", "structure": {"cell": {"a": 5.361, "c": 8.753}, "sites": [["Cs", "1a", 0, 0, 0], ["Gd", "1b", 0, 0, 0.5], ["S", "2d", "1/3", "2/3", 0.2812], ["O", "2d", "1/3", "2/3", 0.1156], ["O", "6g", 0.1145, 0.3798, 0.3415]], "relaxed_in": "r²SCAN", "starting_structure": "a guess, made by putting other elements into another crystal's structure, and relaxing or resizing it with learned potentials"}, "values": {"filled_shells": {"Cs 5p": {"electrons_per_atom": 6.0, "centre_eV": -5.3, "lower_mark_eV": -5.7, "upper_mark_eV": -4.6}, "Gd 5d": {"electrons_per_atom": 1.1, "centre_eV": -4.02, "lower_mark_eV": -8.3, "upper_mark_eV": -0.5}, "Gd 4f": {"electrons_per_atom": 7.1, "centre_eV": -2.3, "lower_mark_eV": -2.7, "upper_mark_eV": -1.8}, "S 3p": {"electrons_per_atom": 1.2, "centre_eV": -5.83, "lower_mark_eV": -6.5, "upper_mark_eV": -3.5}, "O 2p": {"electrons_per_atom": 4.9, "centre_eV": -2.49, "lower_mark_eV": -6.4, "upper_mark_eV": -0.1}}, "shares_within_0.3_eV_of_the_valence_band_top_percent": {"O 2p": 97, "Gd 4f": 1, "Gd 5d": 1, "the rest": 1}, "shares_within_0.3_eV_of_the_conduction_band_bottom_percent": {"Gd 4f": 98, "O 2p": 1, "the rest": 1}, "shares_of_the_highest_filled_state_percent": {"O 2p": 98, "the rest": 2}, "shares_of_the_lowest_empty_state_percent": {"Gd 4f": 99, "the rest": 1}, "other_spins_edge_below_the_valence_band_top_eV": 0.0, "other_spins_edge_above_the_conduction_band_bottom_eV": 1.43, "top_and_bottom_have_opposite_spins": true}, "ground_state": {"method": "r²SCAN", "program": "our DFT code", "energy_above_hull_meV_per_atom": 0, "magnetic_order": "ferromagnetic", "kind_of_order_is_decided_in_this_method": false}, "notes_on_the_results": {"notes": ["The highest energy at which Cs 5p holds most of the states is −4.95 eV, and the next band begins 1.75 eV above that.", "The remaining notes are on the crystal's structure and ground state.", "The magnetic order is undecided, since the lowest states are too close to rank with confidence."]}, "run_times": {"this_property": ["Our DFT code, r²SCAN single point with density of states (12 atoms, 108 k-points, 1,008-point k-mesh for the density of states, spin-polarised): 30 s on 16 vCPUs (Intel Xeon)."]}}